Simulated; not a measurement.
{"material": "amorphous Si₇₀Al₂₃Ti₇ oxide", "family": "silicate, aluminate and oxynitride glasses", "design": {"Al": 23, "Mg": 0, "Sr": 0, "La": 0, "Y": 0, "Sc": 0, "Ta": 0, "Ti": 7, "nitrogen": 0}, "nominal_atomic_percent": {"Si": 24.26, "Al": 7.97, "Ti": 2.43, "O": 65.34}, "method": "One small cell of this glass, which a learned potential quenched from the melt. r²SCAN in the DFT code relaxed the atoms without spin, in a cell whose volume the potential had set, and HSE06 was run on the result. A gap lies between a cell's highest filled and lowest empty levels at Γ, so tail and defect states count. The formation energy is from the elements' crystals and O₂ and N₂ molecules, with no correction. The quench is many orders of magnitude faster than any real melt's, and the glass has no hydrogen or pores, so a deposited film may be denser or lighter. This composition may crystallise or unmix when it is really melted.", "check_against_measurements": "None of these values has been checked against measurements.", "atoms_in_the_cell": {"Al": 6, "O": 51, "Si": 19, "Ti": 2}, "shows_crystalline_order": false, "formation_energy_ev_per_atom": -2.929, "r2scan_gap_ev": 3.302, "hse06_gap_ev": 4.686, "relaxation": {"converged": true, "steps": 6, "energy_change_ev": -0.103, "largest_force_left_ev_per_angstrom": 0.031}, "structure_from_the_learned_potential": {"cubic_cell_side_angstrom": 10.489, "positions_angstrom": {"Al": [[9.305, 10.301, 1.654], [0.778, 3.921, 8.205], [8.103, 4.813, 8.104], [1.211, 1.642, 0.913], [6.681, 9.184, 6.484], [0.045, 1.775, 3.738]], "O": [[9.156, 5.774, 7.104], [6.262, 9.005, 8.141], [4.163, 9.297, 9.772], [3.096, 0.7, 8.236], [4.663, 7.42, 3.562], [10.472, 1.838, 10.151], [1.758, 3.797, 9.625], [0.717, 9.869, 6.471], [3.017, 4.29, 4.008], [4.532, 3.353, 5.976], [4.109, 3.598, 8.444], [6.516, 4.439, 7.438], [1.248, 5.648, 7.682], [2.571, 7.895, 7.441], [2.557, 0.726, 0.348], [1.937, 2.848, 1.921], [3.233, 5.954, 9.348], [3.977, 9.947, 3.401], [7.761, 5.595, 9.566], [8.264, 7.065, 1.142], [6.261, 7.684, 5.715], [2.138, 7.903, 2.75], [8.37, 9.701, 6.343], [8.64, 9.159, 2.776], [10.076, 7.034, 2.988], [6.483, 10.17, 10.483], [5.957, 2.239, 0.547], [0.534, 7.394, 6.004], [7.863, 1.72, 9.394], [5.408, 10.232, 5.747], [10.285, 7.673, 8.638], [6.021, 7.531, 10.347], [9.733, 1.038, 7.699], [9.797, 9.467, 0.198], [2.855, 8.852, 5.15], [5.507, 5.321, 4.677], [0.791, 7.322, 0.584], [3.987, 5.702, 6.937], [9.504, 3.545, 8.413], [3.119, 1.086, 5.444], [9.825, 1.009, 5.045], [1.598, 9.281, 9.421], [8.132, 1.066, 1.455], [0.504, 3.406, 3.926], [7.372, 6.882, 3.532], [5.245, 3.178, 3.248], [3.948, 4.15, 0.643], [0.203, 0.829, 2.269], [1.457, 5.403, 2.287], [1.587, 2.917, 7.037], [6.381, 5.231, 1.242]], "Si": [[1.725, 3.985, 3.019], [0.96, 6.911, 2.138], [3.412, 8.407, 3.545], [4.95, 4.392, 7.226], [0.337, 8.467, 9.994], [7.089, 6.372, 0.286], [1.617, 8.572, 6.284], [3.244, 4.345, 9.726], [4.549, 4.043, 4.416], [2.877, 10.261, 9.605], [9.693, 0.109, 6.366], [9.401, 1.934, 8.978], [8.561, 7.57, 2.653], [4.035, 10.357, 4.995], [5.999, 6.859, 4.395], [7.107, 1.133, 0.241], [2.814, 6.364, 7.85], [10.395, 6.705, 7.362], [5.751, 8.988, 9.639]], "Ti": [[5.47, 3.686, 1.482], [3.096, 2.044, 7.031]]}}, "structure_relaxed_by_dft": {"cubic_cell_side_angstrom": 10.489, "positions_angstrom": {"Al": [[9.311, 10.308, 1.673], [0.768, 3.889, 8.208], [8.093, 4.828, 8.097], [1.216, 1.652, 0.923], [6.682, 9.167, 6.5], [0.048, 1.777, 3.761]], "O": [[9.14, 5.781, 7.079], [6.261, 9.043, 8.159], [4.161, 9.311, 9.781], [3.096, 0.725, 8.254], [4.646, 7.423, 3.611], [10.483, 1.845, 10.15], [1.76, 3.788, 9.619], [0.728, 9.865, 6.485], [3.018, 4.306, 4.005], [4.539, 3.352, 5.947], [4.092, 3.586, 8.402], [6.506, 4.452, 7.432], [1.231, 5.628, 7.685], [2.561, 7.873, 7.436], [2.561, 0.728, 0.359], [1.962, 2.864, 1.914], [3.24, 5.942, 9.336], [3.952, 9.937, 3.403], [7.777, 5.621, 9.555], [8.257, 7.11, 1.132], [6.266, 7.642, 5.761], [2.113, 7.904, 2.773], [8.384, 9.663, 6.348], [8.649, 9.176, 2.8], [10.061, 7.026, 2.969], [6.49, 10.163, 0.035], [6.002, 2.269, 0.541], [0.508, 7.394, 6.003], [7.86, 1.685, 9.387], [5.383, 10.207, 5.748], [10.27, 7.666, 8.645], [6.017, 7.529, 10.333], [9.741, 1.016, 7.715], [9.814, 9.478, 0.213], [2.835, 8.863, 5.16], [5.524, 5.317, 4.669], [0.819, 7.33, 0.577], [3.982, 5.697, 6.922], [9.492, 3.533, 8.404], [3.109, 1.097, 5.422], [9.813, 1.01, 5.06], [1.597, 9.286, 9.403], [8.16, 1.091, 1.458], [0.514, 3.411, 3.927], [7.354, 6.918, 3.528], [5.239, 3.178, 3.224], [3.966, 4.143, 0.608], [0.212, 0.854, 2.283], [1.456, 5.401, 2.275], [1.602, 2.884, 7.037], [6.401, 5.224, 1.228]], "Si": [[1.732, 3.988, 3.014], [0.944, 6.907, 2.133], [3.394, 8.402, 3.555], [4.952, 4.39, 7.193], [0.334, 8.472, 9.993], [7.096, 6.387, 0.281], [1.605, 8.558, 6.286], [3.245, 4.338, 9.709], [4.56, 4.048, 4.388], [2.87, 10.261, 9.621], [9.692, 0.097, 6.38], [9.397, 1.914, 8.992], [8.549, 7.593, 2.649], [4.024, 10.351, 4.987], [6.003, 6.866, 4.414], [7.126, 1.131, 0.257], [2.811, 6.343, 7.841], [10.381, 6.702, 7.354], [5.758, 8.999, 9.656]], "Ti": [[5.487, 3.692, 1.459], [3.112, 2.031, 7.039]]}}, "run_times": ["a learned potential's quench at 7 K/ps in LAMMPS, 4 melts to a run, 4 runs (401 atoms): 4,444 to 4,530 s each on 4 vCPUs (AMD EPYC).", "a learned potential's quench of 6 small cells in LAMMPS (78 atoms): 210 s on 4 vCPUs (AMD EPYC).", "r²SCAN relaxation, 6 runs (78 atoms): 27 to 64 s each on 16 vCPUs (AMD EPYC, Intel Xeon).", "r²SCAN single point, 6 runs (78 atoms): 9 to 15 s each on 16 vCPUs (Intel Xeon).", "HSE06 single point, 6 runs (78 atoms): 15 to 35 s each on 16 vCPUs (AMD EPYC, Intel Xeon)."]}